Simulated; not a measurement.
{"material": "P-6m2 NbN(10-10) on Pbcn MgTe₂O₅(010)", "family": "metals on semiconductors and insulators", "design": {"substrate": "MgTe2O5", "film": "NbN P-6m2", "fit": 1}, "method": "One abrupt interface between two stoichiometric slabs in vacuum, at 0 K, with the film strained to the substrate. Indices are on the axes of each space group's standard setting. Each crystal was relaxed beforehand in r²SCAN+rVV10 in VASP. The learned potential PET-MAD ranked its faces and endings, and with D3 chose the arrangement, and but for magnetic metals and some other magnets set the film's thinning and inner displacements and each slab's far face, which DFT holds as they are. r²SCAN+rVV10 in our DFT code (PAW, 480 eV, dipole correction) relaxed up to 6 Å on each side of the interface, and the same atoms of each slab alone, for up to three pairs of endings. The values are those of the pair with the highest work of separation less the cost of its two cuts, which is the potential's less what the bare slabs gain in DFT. Band edges are those of the unstrained bulk crystals in HSE06, plus any spin–orbit shift from r²SCAN in VASP, lined up by the atoms' potentials in each slab's middle, and followed to the interface along any field there.", "check_against_measurements": {"summary": "The barriers were compared with published measurements on 249 pairs, whatever face was measured and with a pair's two barriers related by its measured gap, and were 0.45 eV off for electrons and 0.53 for holes (root mean square), with the largest misses on wide gaps. Their differences between two substrates under one metal beat predicting none, though for electrons only narrowly without the gaps of over 5 eV, but those between two metals on one substrate didn't: they were 0.44 eV off against 0.38, though 70% of those measured at 0.2 eV or more had the right sign. The works were compared with those of 62 pairs, mostly from liquid drops on ceramics or glass and then raised by 28% (the median by which the solid metals' calculated surface energies exceed their liquids' measured surface tensions), and were 0.76 J/m² too high on average, most of all on nitrides, SiC and diamond, and their differences were worse than predicting none (1.04 against 0.54 J/m²). The dipole is unchecked. Where two metals' barriers were calculated to differ by 0.65 eV or more, the measured difference was typically a third of that, so a ranking of metals is the calculation's, and may not hold in real contacts. The 25 electron barriers that were calculated at 0.6 eV or less, with 1.5 eV or more for holes, were 0.5 eV too low on average. About a fifth of the library was added after this comparison: most of its magnets, ordered alloys and semimetals, every crystal of over 24 atoms, and those with Pr, Nd or a noble gas. Eleven electron barriers with those metals, seven of them Cr's, were then 0.77 eV off, or 0.43 without Cr on BN, which was 2.2 eV too low. Three more were stopped unfinished.", "properties": {"electron barrier": {"bar": "missed, with an error in a change of substrate of 0.63 eV, against a bar of 0.40 and 1.31 for predicting no change", "least_change_taken_as_resolved": "0.65 eV"}, "hole barrier": {"bar": "missed, with an error in a change of substrate of 0.80 eV, against a bar of 0.40 and 1.71 for predicting no change", "least_change_taken_as_resolved": "0.8 eV"}}, "failed": {"a barrier's change between two metals on one substrate": "an error of 0.44 eV, against a bar of 0.40 and 0.38 for predicting no change", "work of separation": "an error in a change of 1.04 J/m², against a bar of 0.45 and 0.54 for predicting no change"}}, "warnings": ["Only those faces of MgTe₂O₅ that have small cells were tried, so it may have one of lower energy.", "Nothing tests how far the two crystals would react in time, or whether this interface could be grown. Other faces, endings or oxygen contents can give very different values."], "caution": "Some of these results are doubtful; see the notes after them.", "substrate": {"formula": "MgTe2O5", "space_group": "Pbcn", "lattice_lengths_A": [7.217, 10.587, 5.939], "face": "(010)", "cells_in_the_ending": 1, "outer_planes_before_relaxing": "MgO₃, Te₂ at 1.0 Å, O₂ at 1.6 Å, O₂ at 2.5 Å", "on_the_relaxed_bare_face": "each element's outermost atom lies at a depth of 0.0 Å for O, 0.4 Å for Mg and 1.0 Å for Te", "hse06_gap_eV": 3.27, "r2scan_rvv10_gap_without_spin_orbit_coupling_eV": 2.68, "spin_orbit_coupling_included": true, "bare_ionisation_energy_eV": 6.4, "bare_electron_affinity_eV": 3.13}, "film": {"formula": "NbN", "space_group": "P-6m2", "lattice_lengths_A": [2.948, 2.948, 2.873], "face": "(10-10)", "cells_in_the_ending": 1, "outer_planes_before_relaxing": "N, Nb at 0.9 Å, N at 2.6 Å", "on_the_relaxed_bare_face": "each element's outermost atom lies at a depth of 0.0 Å for N and 0.6 Å for Nb", "note": "The lattice lengths are the unstrained crystal's, and the bare levels the strained film's.", "bare_work_function_eV": 5.53}, "fit": "10 cells of NbN(10-10) on 2 of MgTe₂O₅(010), with [1-210] along [001], in 85.7 Å² and 228 atoms; the film is strained by +0.7% and +0.5% in the plane and −0.2% along its normal", "values": {"electron_barrier_eV": 2.07, "hole_barrier_eV": 1.2, "work_of_separation_J_per_m2": 0.63, "shortest_distance_across_A": 2.09, "interface_dipole_eV": 0.33}, "standard_errors": {}, "definitions": {"electron_barrier_eV": "The substrate's conduction edge less the Fermi level.", "hole_barrier_eV": "The Fermi level less the substrate's valence edge.", "work_of_separation_J_per_m2": "The energy to part the interface into two relaxed slabs, with the film still strained.", "shortest_distance_across_A": "The shortest distance between an atom of the substrate and one of the film.", "interface_dipole_eV": "How far joining raises the film's levels against the substrate's, from where a common vacuum level puts them."}, "search": ["the learned potential PET-MAD, with D3's dispersion, relaxed 32 placings, and has a work of separation of 0.67 J/m² for this one", "MgTe₂O₅ ends, before relaxing and in one cell of its face, in MgO₃, Te₂ at 1.0 Å, O₂ at 1.6 Å, O₂ at 2.5 Å", "NbN ends, before relaxing and in one cell of its face, in N, Nb at 0.9 Å, N at 2.6 Å"], "other_endings": [], "bonding": "shortest distance across 2.09 Å (N–Mg, the film's atom first); contacts within 1.17 times their covalent radii and 0.7 Å of both atoms' shortest: N–Mg 1.2 per nm² at 2.09 Å, Nb–O 2.3 per nm² at 2.32 Å, Nb–Mg 2.3 per nm² at 3.23–3.24 Å", "structure": {"cell_A": [[5.939, 0.0, 0.0], [0.0, 14.434, 0.0], [0.0, 0.0, 46.08]], "symbols": "Mg O O O Te Te O O O O Te Te O O O Mg Mg O O O Te Te O O O O Te Te O O O Mg Mg O O O Te Te O O O O Te Te O O O Mg Mg O O O Te Te O O O O Te Te O O O Mg Mg O O O Te Te O O O O Te Te O O O Mg Mg O O O Te Te O O O O Te Te O O O Mg Mg O O O Te Te O O O O Te Te O O O Mg Mg O O O Te Te O O O O Te Te O O O Mg Nb N Nb N Nb N Nb N Nb N Nb N Nb N Nb N Nb N Nb N Nb N Nb N Nb N Nb N Nb N Nb N Nb N Nb N Nb N Nb N Nb N Nb N Nb N Nb N Nb N Nb N Nb N Nb N Nb N Nb N Nb N Nb N Nb N Nb N Nb N Nb N Nb N Nb N Nb N Nb N Nb N Nb N Nb N Nb N Nb N Nb N Nb N Nb N Nb N Nb N", "substrate_atoms": 128, "positions_from_the_learned_potential_A": [[4.45, 0.01, 6.94], [1.48, 3.61, 6.64], [2.89, 6.09, 6.59], [0.07, 1.14, 6.58], [2.93, 4.53, 7.59], [0.04, 2.69, 7.6], [5.0, 5.82, 8.2], [3.91, 1.41, 8.21], [1.91, 4.99, 9.13], [1.05, 2.22, 9.13], [0.03, 6.26, 9.75], [2.94, 0.96, 9.75], [5.67, 4.67, 10.68], [3.24, 2.55, 10.69], [4.46, 0.01, 10.68], [1.48, 3.61, 10.74], [4.45, 3.61, 11.97], [1.48, 0.0, 12.03], [0.3, 2.53, 12.07], [2.67, 4.68, 12.07], [0.03, 0.96, 13.02], [2.94, 6.26, 13.02], [4.06, 2.23, 13.54], [4.85, 4.99, 13.54], [1.09, 1.38, 14.5], [1.88, 5.84, 14.5], [3.0, 2.65, 15.03], [5.9, 4.57, 15.03], [3.26, 1.07, 15.97], [5.64, 6.14, 15.97], [4.45, 3.61, 16.02], [1.48, 0.0, 16.07], [4.45, 0.0, 17.27], [1.48, 3.61, 17.32], [2.67, 6.14, 17.37], [0.3, 1.07, 17.37], [2.94, 4.57, 18.31], [0.03, 2.65, 18.31], [4.85, 5.84, 18.84], [4.06, 1.38, 18.84], [1.88, 4.99, 19.8], [1.09, 2.23, 19.8], [5.9, 6.26, 20.32], [3.0, 0.96, 20.32], [5.64, 4.68, 21.27], [3.26, 2.53, 21.27], [4.45, 0.0, 21.31], [1.48, 3.61, 21.37], [4.45, 3.63, 22.57], [1.49, 14.43, 22.76], [0.29, 2.55, 22.73], [2.69, 4.68, 22.64], [5.89, 0.95, 23.62], [2.92, 6.25, 23.62], [3.92, 2.28, 24.24], [4.95, 5.02, 24.02], [0.82, 1.32, 25.23], [1.83, 5.76, 25.07], [2.73, 2.87, 25.58], [5.66, 4.76, 25.73], [3.01, 1.42, 26.8], [5.59, 6.51, 26.31], [3.87, 4.19, 26.42], [1.49, 0.0, 26.53], [4.45, 7.22, 6.94], [1.48, 10.83, 6.64], [2.89, 13.31, 6.59], [0.07, 8.36, 6.58], [2.93, 11.75, 7.59], [0.04, 9.91, 7.6], [5.0, 13.04, 8.2], [3.91, 8.63, 8.21], [1.91, 12.21, 9.13], [1.05, 9.44, 9.13], [0.03, 13.47, 9.75], [2.94, 8.18, 9.75], [5.67, 11.89, 10.68], [3.24, 9.76, 10.69], [4.46, 7.22, 10.68], [1.48, 10.82, 10.74], [4.45, 10.83, 11.97], [1.48, 7.22, 12.03], [0.3, 9.75, 12.07], [2.67, 11.9, 12.07], [0.03, 8.18, 13.02], [2.94, 13.47, 13.02], [4.06, 9.45, 13.54], [4.85, 12.2, 13.54], [1.09, 8.59, 14.5], [1.88, 13.06, 14.5], [3.0, 9.87, 15.03], [5.9, 11.79, 15.03], [3.26, 8.29, 15.97], [5.64, 13.36, 15.97], [4.45, 10.83, 16.02], [1.48, 7.22, 16.07], [4.45, 7.22, 17.27], [1.48, 10.83, 17.32], [2.67, 13.36, 17.37], [0.3, 8.29, 17.37], [2.94, 11.79, 18.31], [0.03, 9.87, 18.31], [4.85, 13.06, 18.84], [4.06, 8.59, 18.84], [1.88, 12.2, 19.8], [1.09, 9.45, 19.8], [5.9, 13.47, 20.32], [3.0, 8.18, 20.32], [5.64, 11.9, 21.27], [3.26, 9.75, 21.27], [4.45, 7.22, 21.31], [1.48, 10.83, 21.37], [4.46, 10.8, 22.57], [1.49, 7.22, 22.6], [0.29, 9.76, 22.65], [2.69, 11.88, 22.73], [0.05, 8.18, 23.62], [3.03, 13.48, 23.62], [3.96, 9.42, 24.02], [4.99, 12.16, 24.23], [1.16, 8.68, 25.07], [2.17, 13.12, 25.24], [3.25, 9.68, 25.73], [0.24, 11.58, 25.58], [3.33, 7.93, 26.33], [5.91, 13.03, 26.8], [5.04, 10.25, 26.42], [1.49, 7.21, 26.5], [0.01, 13.01, 39.5], [4.46, 0.01, 38.67], [4.46, 13.0, 36.99], [2.98, 0.01, 36.13], [0.01, 13.0, 34.43], [4.47, 0.01, 33.58], [4.47, 13.01, 31.86], [2.97, 14.42, 31.04], [2.97, 13.0, 29.34], [4.46, 0.01, 28.7], [2.98, 13.01, 39.5], [1.49, 0.01, 38.67], [1.49, 13.0, 36.99], [0.01, 0.01, 36.13], [2.98, 13.0, 34.43], [1.5, 0.01, 33.58], [1.48, 13.01, 31.86], [0.02, 0.03, 31.03], [5.9, 12.96, 29.02], [1.49, 0.01, 28.61], [0.01, 1.46, 39.5], [4.46, 2.9, 38.67], [4.46, 1.45, 36.99], [2.98, 2.9, 36.13], [0.01, 1.45, 34.43], [4.47, 2.9, 33.58], [4.46, 1.45, 31.86], [2.99, 2.91, 31.03], [3.03, 1.5, 29.0], [4.53, 2.92, 28.73], [2.98, 1.46, 39.5], [1.49, 2.9, 38.67], [1.49, 1.45, 36.99], [0.01, 2.9, 36.13], [2.98, 1.45, 34.43], [1.5, 2.9, 33.58], [1.51, 1.45, 31.86], [0.03, 2.89, 31.05], [0.02, 1.46, 29.34], [1.48, 2.95, 28.63], [0.01, 4.34, 39.5], [4.46, 5.78, 38.67], [4.46, 4.34, 36.99], [2.98, 5.78, 36.13], [0.01, 4.34, 34.43], [4.47, 5.78, 33.58], [4.47, 4.34, 31.88], [2.97, 5.78, 31.05], [3.01, 4.36, 29.3], [4.47, 5.78, 28.75], [2.98, 4.34, 39.5], [1.49, 5.78, 38.67], [1.49, 4.34, 36.99], [0.01, 5.78, 36.13], [2.98, 4.34, 34.43], [1.5, 5.78, 33.58], [1.51, 4.33, 31.88], [0.03, 5.79, 31.05], [0.03, 4.34, 29.31], [1.52, 5.83, 28.6], [0.01, 7.23, 39.5], [4.46, 8.67, 38.67], [4.46, 7.23, 36.99], [2.98, 8.67, 36.13], [0.01, 7.23, 34.43], [4.47, 8.67, 33.58], [4.47, 7.23, 31.89], [2.96, 8.67, 31.05], [3.0, 7.23, 29.31], [4.46, 8.68, 28.75], [2.98, 7.23, 39.5], [1.49, 8.67, 38.67], [1.49, 7.23, 36.99], [0.01, 8.67, 36.13], [2.98, 7.23, 34.43], [1.5, 8.67, 33.58], [1.5, 7.23, 31.89], [0.02, 8.67, 31.05], [5.93, 7.23, 29.31], [1.47, 8.63, 28.61], [0.01, 10.12, 39.5], [4.46, 11.56, 38.67], [4.46, 10.11, 36.99], [2.98, 11.56, 36.13], [0.01, 10.11, 34.43], [4.47, 11.56, 33.58], [4.47, 10.12, 31.88], [2.96, 11.56, 31.05], [2.96, 10.12, 29.31], [4.39, 11.54, 28.73], [2.98, 10.12, 39.5], [1.49, 11.56, 38.67], [1.49, 10.11, 36.99], [0.01, 11.56, 36.13], [2.98, 10.11, 34.43], [1.5, 11.56, 33.58], [1.48, 10.12, 31.88], [0.01, 11.54, 31.03], [5.91, 10.1, 29.3], [1.51, 11.51, 28.64]], "relaxed_positions_A": [[4.45, 0.01, 6.94], [1.48, 3.61, 6.64], [2.89, 6.09, 6.59], [0.07, 1.14, 6.58], [2.93, 4.53, 7.59], [0.04, 2.69, 7.6], [5.0, 5.82, 8.2], [3.91, 1.41, 8.21], [1.91, 4.99, 9.13], [1.05, 2.22, 9.13], [0.03, 6.26, 9.75], [2.94, 0.96, 9.75], [5.67, 4.67, 10.68], [3.24, 2.55, 10.69], [4.46, 0.01, 10.68], [1.48, 3.61, 10.74], [4.45, 3.61, 11.97], [1.48, 0.0, 12.03], [0.3, 2.53, 12.07], [2.67, 4.68, 12.07], [0.03, 0.96, 13.02], [2.94, 6.26, 13.02], [4.06, 2.23, 13.54], [4.85, 4.99, 13.54], [1.09, 1.38, 14.5], [1.88, 5.84, 14.5], [3.0, 2.65, 15.03], [5.9, 4.57, 15.03], [3.26, 1.07, 15.97], [5.64, 6.14, 15.97], [4.45, 3.61, 16.02], [1.48, 0.0, 16.07], [4.45, 0.0, 17.27], [1.48, 3.61, 17.32], [2.67, 6.14, 17.37], [0.3, 1.07, 17.37], [2.94, 4.57, 18.31], [0.03, 2.65, 18.31], [4.85, 5.84, 18.84], [4.06, 1.38, 18.84], [1.88, 4.99, 19.8], [1.09, 2.23, 19.8], [5.9, 6.26, 20.32], [3.0, 0.96, 20.32], [5.64, 4.68, 21.27], [3.26, 2.53, 21.27], [4.45, 0.0, 21.31], [1.48, 3.61, 21.37], [4.45, 3.63, 22.59], [1.48, 14.43, 22.76], [0.28, 2.54, 22.72], [2.69, 4.69, 22.62], [5.89, 0.95, 23.62], [2.92, 6.26, 23.6], [3.93, 2.29, 24.25], [4.92, 5.02, 24.05], [0.83, 1.32, 25.22], [1.81, 5.76, 25.03], [2.74, 2.85, 25.6], [5.63, 4.77, 25.76], [3.01, 1.42, 26.8], [5.59, 6.51, 26.34], [3.85, 4.2, 26.45], [1.49, 0.0, 26.54], [4.45, 7.22, 6.94], [1.48, 10.83, 6.64], [2.89, 13.31, 6.59], [0.07, 8.36, 6.58], [2.93, 11.75, 7.59], [0.04, 9.91, 7.6], [5.0, 13.04, 8.2], [3.91, 8.63, 8.21], [1.91, 12.21, 9.13], [1.05, 9.44, 9.13], [0.03, 13.47, 9.75], [2.94, 8.18, 9.75], [5.67, 11.89, 10.68], [3.24, 9.76, 10.69], [4.46, 7.22, 10.68], [1.48, 10.82, 10.74], [4.45, 10.83, 11.97], [1.48, 7.22, 12.03], [0.3, 9.75, 12.07], [2.67, 11.9, 12.07], [0.03, 8.18, 13.02], [2.94, 13.47, 13.02], [4.06, 9.45, 13.54], [4.85, 12.2, 13.54], [1.09, 8.59, 14.5], [1.88, 13.06, 14.5], [3.0, 9.87, 15.03], [5.9, 11.79, 15.03], [3.26, 8.29, 15.97], [5.64, 13.36, 15.97], [4.45, 10.83, 16.02], [1.48, 7.22, 16.07], [4.45, 7.22, 17.27], [1.48, 10.83, 17.32], [2.67, 13.36, 17.37], [0.3, 8.29, 17.37], [2.94, 11.79, 18.31], [0.03, 9.87, 18.31], [4.85, 13.06, 18.84], [4.06, 8.59, 18.84], [1.88, 12.2, 19.8], [1.09, 9.45, 19.8], [5.9, 13.47, 20.32], [3.0, 8.18, 20.32], [5.64, 11.9, 21.27], [3.26, 9.75, 21.27], [4.45, 7.22, 21.31], [1.48, 10.83, 21.37], [4.46, 10.81, 22.59], [1.48, 7.22, 22.57], [0.28, 9.75, 22.63], [2.69, 11.89, 22.72], [0.06, 8.18, 23.6], [3.02, 13.48, 23.62], [3.99, 9.41, 24.06], [4.98, 12.15, 24.25], [1.17, 8.67, 25.03], [2.15, 13.12, 25.23], [3.27, 9.67, 25.76], [0.23, 11.59, 25.6], [3.33, 7.93, 26.35], [5.9, 13.03, 26.8], [5.06, 10.24, 26.45], [1.49, 7.21, 26.45], [0.0, 13.01, 39.51], [4.46, 0.01, 38.68], [4.46, 13.0, 37.0], [2.97, 0.01, 36.14], [0.01, 13.0, 34.44], [4.46, 0.01, 33.6], [4.47, 13.0, 31.88], [2.97, 14.43, 31.05], [2.97, 12.99, 29.33], [4.46, 0.01, 28.74], [2.97, 13.01, 39.51], [1.49, 0.01, 38.68], [1.49, 13.0, 37.0], [0.0, 0.01, 36.14], [2.98, 13.0, 34.44], [1.49, 0.01, 33.6], [1.48, 13.0, 31.88], [0.02, 0.03, 31.05], [5.92, 12.98, 29.12], [1.49, 0.01, 28.63], [0.0, 1.46, 39.51], [4.46, 2.9, 38.68], [4.46, 1.45, 37.0], [2.97, 2.9, 36.14], [0.01, 1.45, 34.44], [4.46, 2.9, 33.6], [4.46, 1.45, 31.88], [2.98, 2.91, 31.03], [3.01, 1.47, 29.11], [4.53, 2.91, 28.78], [2.97, 1.46, 39.51], [1.49, 2.9, 38.68], [1.49, 1.45, 37.0], [0.0, 2.9, 36.14], [2.98, 1.45, 34.44], [1.49, 2.9, 33.6], [1.51, 1.45, 31.88], [0.03, 2.89, 31.08], [0.01, 1.47, 29.33], [1.47, 2.94, 28.67], [0.0, 4.35, 39.51], [4.46, 5.78, 38.68], [4.46, 4.34, 37.0], [2.97, 5.78, 36.14], [0.01, 4.34, 34.44], [4.46, 5.78, 33.6], [4.46, 4.34, 31.89], [2.97, 5.78, 31.06], [3.0, 4.36, 29.28], [4.47, 5.78, 28.8], [2.97, 4.35, 39.51], [1.49, 5.78, 38.68], [1.49, 4.34, 37.0], [0.0, 5.78, 36.14], [2.98, 4.34, 34.44], [1.49, 5.78, 33.6], [1.51, 4.34, 31.89], [0.02, 5.79, 31.06], [0.03, 4.34, 29.33], [1.53, 5.82, 28.62], [0.0, 7.23, 39.51], [4.46, 8.67, 38.68], [4.46, 7.23, 37.0], [2.97, 8.67, 36.14], [0.01, 7.23, 34.44], [4.46, 8.67, 33.6], [4.46, 7.23, 31.9], [2.96, 8.67, 31.06], [3.0, 7.23, 29.31], [4.46, 8.67, 28.8], [2.97, 7.23, 39.51], [1.49, 8.67, 38.68], [1.49, 7.23, 37.0], [0.0, 8.67, 36.14], [2.98, 7.23, 34.44], [1.49, 8.67, 33.6], [1.49, 7.23, 31.89], [0.01, 8.67, 31.06], [5.93, 7.23, 29.31], [1.46, 8.64, 28.63], [0.0, 10.12, 39.51], [4.46, 11.56, 38.68], [4.46, 10.12, 37.0], [2.97, 11.56, 36.14], [0.01, 10.11, 34.44], [4.46, 11.56, 33.6], [4.47, 10.12, 31.89], [2.96, 11.57, 31.08], [2.95, 10.11, 29.33], [4.39, 11.55, 28.78], [2.97, 10.12, 39.51], [1.49, 11.56, 38.68], [1.49, 10.12, 37.0], [0.0, 11.56, 36.14], [2.98, 10.11, 34.44], [1.49, 11.56, 33.6], [1.48, 10.12, 31.89], [0.0, 11.55, 31.03], [5.93, 10.1, 29.29], [1.51, 11.52, 28.68]], "largest_force_eV_per_A": 0.076}, "notes_on_the_results": {"known_limit": "Against measurements of liquid metals on crystals with a gap, this method's works of separation did worse than predicting no change. They are those of ideal, clean faces, and can be many times the measured ones, above all on diamond, SiC and nitrides. "}, "run_times": ["structure search with the learned potential PET-MAD and D3 (228 atoms): 450 s on 16 vCPUs (Intel Xeon).", "r²SCAN+rVV10 potentials and edges of a bulk crystal in our DFT code (32 atoms): 8 s on 16 vCPUs (AMD EPYC).", "HSE06 band edges of a bulk crystal in our DFT code (32 atoms): 12 s on 60 vCPUs (AMD EPYC).", "r²SCAN+rVV10 relaxation of a slab in our DFT code, 3 runs (100 to 228 atoms): 122 to 1,773 s each on 16 vCPUs (Intel Xeon).", "r²SCAN+rVV10 single point of a slab in our DFT code, 3 runs (100 to 228 atoms): 49 to 416 s each on 16 vCPUs (Intel Xeon)."]}